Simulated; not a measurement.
{"formula": "MnNpSe3", "space_group": "Cmcm", "property": "Bader charges", "method": {"name": "r²SCAN, with Bader's analysis of the density", "program": "our DFT code", "known_error": "In our tests on over 100 crystals, our DFT code's and VASP's mean charges of an element differed by 0.01 e in the median, and by about 0.3 e at most, in perchlorates, where our DFT code's match a calculation with all the electrons."}, "notes": ["Sites are numbered by element in the order of the structure's list, and are given only where an element's atoms differ by 0.05 e or more.", "A Bader charge is not an oxidation state: in a salt it's usually smaller, and in an alloy it also counts how the atoms share the space.", "Our own script averages the atoms' charges, and gives any maximum of the density on a bond between two like atoms of a non-metal or metalloid to those atoms.", "Electrons between the atoms, as in an electride, count as an atom's unless the density has a maximum there.", "The values leave out spin–orbit coupling.", "The remaining notes are on the crystal's structure and ground state.", "A partly filled 5f shell has several states in r²SCAN, and a calculation can end in one that is up to 0.1 eV per atom above the lowest, with another gap and another ranking of the magnetic orders.", "The ground state's moments on neptunium are the spins alone, without the orbital moments that spin–orbit coupling brings. The real moments on neptunium, and their order, may be quite different, or they may vanish.", "r²SCAN puts the filled 5f levels of neptunium too high and the empty ones too low, which can close a gap, and then makes its magnetic order unreliable.", "Without a U, r²SCAN can turn an insulating sulfide or selenide with moments into a metal, as r²SCAN did GaV₄S₈ in our tests, though most such metals had no gap in HSE06 either.", "r²SCAN can give a metal moments that are too large, or that the real one lacks, and can choose the wrong order."], "caution": "The crystal's structure or ground state is in some doubt; see the notes after the results.", "structure": {"cell": {"a": 3.937, "b": 12.648, "c": 9.231}, "sites": [["Mn", "4a", 0, 0, 0], ["Np", "4c", 0, 0.2509, 0.25], ["Se", "4c", 0, 0.9143, 0.25], ["Se", "8f", 0, 0.3578, 0.5575]], "relaxed_in": "r²SCAN", "starting_structure": "a guess, made by putting other elements into another crystal's structure, and relaxing or resizing it with learned potentials"}, "values": {"mean_charges_e": {"Mn": 1.19, "Np": 1.87, "Se": -1.02}, "charges_of_unlike_sites_e": {"Se1": -0.99, "Se2": -1.04}, "mean_basin_volumes_Å3": {"Mn": 12.1, "Np": 20.2, "Se": 27.6}}, "ground_state": {"method": "r²SCAN", "program": "our DFT code", "energy_above_hull_meV_per_atom": 44, "magnetic_order": "ferromagnetic", "kind_of_order_is_decided_in_this_method": false}, "notes_on_the_results": {"notes": ["The remaining notes are on the crystal's structure and ground state.", "The magnetic order is undecided, since the lowest states are too close to rank with confidence.", "An earlier run with moments ended about 17 meV per atom below the ground state that is given, in a state of the electrons that the final runs didn't find again. So the crystal's energy is probably too high by about that, and the differences between its magnetic orders are in doubt.", "Spin–orbit coupling takes the ground state's density of states at the Fermi level from 0.26 to 0.39 per eV per atom."]}, "run_times": {"this_property": ["Our DFT code, r²SCAN single point with Bader charges (10 atoms, 432 k-points, spin-polarised): 80 s on 16 vCPUs (Intel Xeon)."]}}